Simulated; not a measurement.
{"material": "P2₁/c MoO₂(100) on P-3m1 Ba₃MgNb₂O₉(0001)", "family": "metals on semiconductors and insulators", "design": {"substrate": "Ba3MgNb2O9", "film": "MoO2", "fit": 1}, "method": "One abrupt interface between two stoichiometric slabs in vacuum, at 0 K, with the film strained to the substrate. Indices are on the axes of each space group's standard setting. Each crystal was relaxed beforehand in r²SCAN+rVV10 in VASP. The learned potential PET-MAD ranked its faces and endings, and with D3 chose the arrangement, and but for magnetic metals and some other magnets set the film's thinning and inner displacements and each slab's far face, which DFT holds as they are. r²SCAN+rVV10 in our DFT code (PAW, 480 eV, dipole correction) relaxed up to 6 Å on each side of the interface, and the same atoms of each slab alone, for up to three pairs of endings. The values are those of the pair with the highest work of separation less the cost of its two cuts, which is the potential's less what the bare slabs gain in DFT. Band edges are those of the unstrained bulk crystals in HSE06, plus any spin–orbit shift from r²SCAN in VASP, lined up by the atoms' potentials in each slab's middle, and followed to the interface along any field there.", "check_against_measurements": {"summary": "The barriers were compared with published measurements on 249 pairs, whatever face was measured and with a pair's two barriers related by its measured gap, and were 0.45 eV off for electrons and 0.53 for holes (root mean square), with the largest misses on wide gaps. Their differences between two substrates under one metal beat predicting none, though for electrons only narrowly without the gaps of over 5 eV, but those between two metals on one substrate didn't: they were 0.44 eV off against 0.38, though 70% of those measured at 0.2 eV or more had the right sign. The works were compared with those of 62 pairs, mostly from liquid drops on ceramics or glass and then raised by 28% (the median by which the solid metals' calculated surface energies exceed their liquids' measured surface tensions), and were 0.76 J/m² too high on average, most of all on nitrides, SiC and diamond, and their differences were worse than predicting none (1.04 against 0.54 J/m²). The dipole is unchecked. Where two metals' barriers were calculated to differ by 0.65 eV or more, the measured difference was typically a third of that, so a ranking of metals is the calculation's, and may not hold in real contacts. The 25 electron barriers that were calculated at 0.6 eV or less, with 1.5 eV or more for holes, were 0.5 eV too low on average. About a fifth of the library was added after this comparison: most of its magnets, ordered alloys and semimetals, every crystal of over 24 atoms, and those with Pr, Nd or a noble gas. Eleven electron barriers with those metals, seven of them Cr's, were then 0.77 eV off, or 0.43 without Cr on BN, which was 2.2 eV too low. Three more were stopped unfinished.", "properties": {"electron barrier": {"bar": "missed, with an error in a change of substrate of 0.63 eV, against a bar of 0.40 and 1.31 for predicting no change", "least_change_taken_as_resolved": "0.65 eV"}, "hole barrier": {"bar": "missed, with an error in a change of substrate of 0.80 eV, against a bar of 0.40 and 1.71 for predicting no change", "least_change_taken_as_resolved": "0.8 eV"}}, "failed": {"a barrier's change between two metals on one substrate": "an error of 0.44 eV, against a bar of 0.40 and 0.38 for predicting no change", "work of separation": "an error in a change of 1.04 J/m², against a bar of 0.45 and 0.54 for predicting no change"}}, "known_limit": "Against measurements of liquid metals on crystals with a gap, this method's works of separation did worse than predicting no change. They are those of ideal, clean faces, and can be many times the measured ones, above all on diamond, SiC and nitrides.", "warnings": ["MoO₂ is taken to have no magnetic order, and so has no spin here, whether or not r²SCAN would give it a moment.", "Nothing tests how far the two crystals would react in time, or whether this interface could be grown. Other faces, endings or oxygen contents can give very different values."], "caution": "Some of these results are doubtful; see the notes after them.", "substrate": {"formula": "Ba3MgNb2O9", "space_group": "P-3m1", "lattice_lengths_A": [5.762, 5.762, 7.072], "face": "(0001)", "cells_in_the_ending": 2, "outer_planes_before_relaxing": "Mg, Ba₂O₆ at 1.2 Å, Nb₂ at 2.3 Å", "on_the_relaxed_bare_face": "each element's outermost atom lies at a depth of 0.0 Å for Mg, 0.5 Å for O, 0.7 Å for Ba and 1.7 Å for Nb", "hse06_gap_eV": 4.26, "r2scan_rvv10_gap_without_spin_orbit_coupling_eV": 3.29, "spin_orbit_coupling_included": true, "bare_ionisation_energy_eV": 4.91, "bare_electron_affinity_eV": 0.65}, "film": {"formula": "MoO2", "space_group": "P2_1/c", "lattice_lengths_A": [5.534, 4.865, 5.636], "face": "(100)", "cells_in_the_ending": 1, "outer_planes_before_relaxing": "O₂, Mo₂ at 0.8 Å, O₂ at 1.3 Å, O₂ at 2.4 Å", "on_the_relaxed_bare_face": "each element's outermost atom lies at a depth of 0.0 Å for O and 0.7 Å for Mo", "note": "The lattice lengths are the unstrained crystal's, and the bare levels the strained film's.", "bare_work_function_eV": 4.37}, "fit": "2 cells of MoO₂(100) on 2 of Ba₃MgNb₂O₉(0001), with [001] along [2-1-10], in 57.5 Å² and 162 atoms; the film is strained by +2.6% and +2.2% in the plane and −1.7% along its normal", "values": {"electron_barrier_eV": 2.16, "hole_barrier_eV": 2.1, "work_of_separation_J_per_m2": 1.21, "shortest_distance_across_A": 2.08, "interface_dipole_eV": 1.56}, "standard_errors": {}, "definitions": {"electron_barrier_eV": "The substrate's conduction edge less the Fermi level.", "hole_barrier_eV": "The Fermi level less the substrate's valence edge.", "work_of_separation_J_per_m2": "The energy to part the interface into two relaxed slabs, with the film still strained.", "shortest_distance_across_A": "The shortest distance between an atom of the substrate and one of the film.", "interface_dipole_eV": "How far joining raises the film's levels against the substrate's, from where a common vacuum level puts them."}, "search": ["the learned potential PET-MAD, with D3's dispersion, relaxed 32 placings, and has a work of separation of 1.31 J/m² for this one", "Ba₃MgNb₂O₉(0001) is made neutral by a partly filled outer plane, and ends, before relaxing and in 2 cells of its face, in Mg, Ba₂O₆ at 1.2 Å, Nb₂ at 2.3 Å", "MoO₂ ends, before relaxing and in one cell of its face, in O₂, Mo₂ at 0.8 Å, O₂ at 1.3 Å, O₂ at 2.4 Å"], "other_endings": [], "bonding": "shortest distance across 2.08 Å (Mo–O, the film's atom first); contacts within 1.17 times their covalent radii and 0.7 Å of both atoms' shortest: Mo–O 1.7 per nm² at 2.08 Å, O–Mg 3.5 per nm² at 2.08–2.16 Å, O–Ba 5.2 per nm² at 2.61–2.97 Å, Mo–Ba 1.7 per nm² at 3.23 Å", "structure": {"cell_A": [[-2.881, 4.99, 0.0], [-8.643, -4.99, 0.0], [0.0, 0.0, 48.0]], "symbols": "Mg Ba Ba O O O O O O Nb Nb Ba O O O Ba O O O Nb Nb O O O O O O Ba Ba Mg Mg Ba Ba O O O O O O Nb Nb Ba O O O Ba O O O Nb Nb O O O O O O Ba Ba Mg Mg Ba Ba O O O O O O Nb Nb Ba O O O Ba O O O Nb Nb O O O O O O Ba Ba Mg O O Mo Mo O O O O Mo Mo O O O O Mo Mo O O O O Mo Mo O O O O Mo Mo O O O O Mo Mo O O O O Mo Mo O O O O Mo Mo O O O O Mo Mo O O O O Mo Mo O O O O Mo Mo O O O O Mo Mo O O", "substrate_atoms": 90, "positions_from_the_learned_potential_A": [[-8.64, -4.99, 6.74], [-3.04, 1.57, 7.51], [-5.62, -3.24, 7.41], [-5.78, 1.7, 7.55], [-4.38, 4.12, 7.33], [-4.29, -0.86, 7.55], [-8.65, -3.25, 7.32], [-7.24, -0.86, 7.52], [-10.01, -0.86, 7.32], [-2.91, -1.68, 8.44], [-8.6, -1.64, 8.42], [-11.52, 0.0, 9.91], [-1.48, 2.47, 9.72], [-4.28, 2.51, 9.75], [-2.85, 0.03, 9.75], [-5.77, -0.0, 9.71], [-4.34, -2.5, 9.76], [-7.22, -2.53, 9.72], [-8.68, -0.0, 9.72], [-2.88, 1.66, 11.01], [-5.75, -3.32, 11.02], [-2.88, 3.28, 12.06], [-4.28, 0.85, 12.06], [-1.48, 0.85, 12.06], [-5.76, -1.71, 12.06], [-7.16, -4.14, 12.06], [-7.24, 0.85, 12.06], [-5.76, 3.33, 12.11], [-8.64, -1.66, 12.11], [0.0, 0.0, 13.29], [-5.76, -0.0, 13.29], [-2.88, 1.66, 14.47], [-5.76, -3.33, 14.47], [-5.76, 1.71, 14.52], [-4.36, 4.14, 14.52], [-4.28, -0.85, 14.52], [-8.64, -3.28, 14.52], [-7.24, -0.85, 14.52], [-10.04, -0.85, 14.52], [-5.76, 3.33, 15.56], [-8.64, -1.66, 15.56], [0.0, 0.0, 16.83], [-1.44, 2.49, 16.83], [-4.32, 2.49, 16.83], [-2.88, -0.0, 16.83], [-5.76, -0.0, 16.83], [-7.2, 2.49, 16.83], [-7.2, -2.49, 16.83], [-8.64, -0.0, 16.83], [-2.88, 1.66, 18.1], [-5.76, -3.33, 18.1], [-2.88, 3.28, 19.14], [-4.28, 0.85, 19.14], [-1.48, 0.85, 19.14], [-5.76, -1.71, 19.14], [-7.16, -4.14, 19.14], [-7.24, 0.85, 19.14], [-5.76, 3.33, 19.19], [-8.64, -1.66, 19.19], [0.0, 0.0, 20.36], [-5.76, -0.0, 20.36], [-2.88, 1.66, 21.54], [-5.76, -3.33, 21.54], [-5.76, 1.71, 21.59], [-4.36, 4.14, 21.59], [-4.28, -0.85, 21.59], [-8.64, -3.28, 21.59], [-7.24, -0.85, 21.59], [-10.04, -0.85, 21.59], [-5.73, 3.34, 22.66], [-8.62, -1.69, 22.65], [-11.51, -0.02, 23.95], [-1.43, 2.47, 23.89], [-4.34, 2.5, 23.82], [-2.85, 0.0, 23.85], [-5.75, -0.0, 23.78], [-4.33, -2.43, 24.08], [-7.2, -2.33, 23.95], [-8.66, 0.1, 23.88], [-2.91, 1.62, 25.23], [-8.57, 1.53, 25.31], [-2.97, 3.24, 26.09], [-4.46, 0.81, 25.99], [-1.62, 0.83, 26.33], [-5.43, -2.05, 26.95], [-7.24, -4.02, 26.01], [-7.35, 0.41, 26.24], [-2.74, -1.56, 26.22], [-8.82, -1.82, 26.12], [-5.74, 0.01, 27.25], [-2.94, 2.36, 41.26], [-1.68, -0.24, 41.26], [-1.3, 1.45, 40.56], [-4.59, 2.87, 40.56], [-4.93, 0.88, 40.13], [-3.73, -1.75, 40.13], [-4.01, 3.68, 38.95], [-2.3, 1.34, 38.96], [-4.8, -1.95, 38.43], [-4.23, 1.71, 38.43], [-6.03, 2.03, 37.72], [-4.17, -0.23, 37.71], [-1.37, -0.03, 36.65], [-3.28, 2.19, 36.65], [-2.58, 3.93, 35.9], [-3.23, 0.23, 35.9], [-3.38, -1.71, 35.36], [-5.15, 0.6, 35.37], [-2.57, 1.14, 34.26], [-3.69, 3.81, 34.27], [-6.25, 0.48, 33.73], [-2.73, -0.81, 33.73], [-4.57, -0.57, 32.96], [-5.54, 2.21, 32.98], [-2.77, 2.42, 31.91], [-1.8, -0.33, 31.89], [-1.11, 1.36, 31.21], [-4.63, 2.72, 31.19], [-4.74, 0.73, 30.69], [-3.66, -1.97, 30.63], [-3.93, 3.55, 29.43], [-2.15, 1.27, 29.5], [-4.72, -2.13, 28.95], [-4.08, 1.57, 29.14], [-5.87, 1.83, 28.35], [-4.09, -0.34, 28.45], [-7.26, -0.14, 41.26], [-6.0, -2.74, 41.26], [-5.62, -1.05, 40.56], [-8.91, 0.38, 40.56], [-9.25, -1.61, 40.13], [-8.05, -4.24, 40.13], [-8.33, 1.18, 38.95], [-6.62, -1.16, 38.96], [-0.48, 0.55, 38.43], [-8.55, -0.78, 38.43], [-10.35, -0.47, 37.72], [-8.49, -2.72, 37.71], [-5.69, -2.52, 36.65], [-7.6, -0.3, 36.65], [-6.9, 1.44, 35.9], [-7.55, -2.26, 35.9], [-7.7, -4.21, 35.36], [-9.47, -1.89, 35.37], [-6.89, -1.36, 34.26], [-8.01, 1.31, 34.27], [-1.93, 2.98, 33.73], [-7.05, -3.3, 33.73], [-8.9, -3.07, 33.0], [-9.86, -0.28, 33.01], [-7.07, -0.07, 31.91], [-6.13, -2.8, 31.89], [-5.42, -1.13, 31.14], [-8.93, 0.23, 31.28], [-9.08, -1.76, 30.77], [-7.99, -4.46, 30.69], [-8.26, 1.09, 29.57], [-6.48, -1.13, 29.38], [-0.31, 0.47, 29.03], [-8.51, -0.89, 29.19], [-10.15, -0.47, 28.44], [-8.46, -2.78, 28.52]], "relaxed_positions_A": [[-8.64, -4.99, 6.74], [-3.04, 1.57, 7.51], [-5.62, -3.24, 7.41], [-5.78, 1.7, 7.55], [-4.38, 4.12, 7.33], [-4.29, -0.86, 7.55], [-8.65, -3.25, 7.32], [-7.24, -0.86, 7.52], [-10.01, -0.86, 7.32], [-2.91, -1.68, 8.44], [-8.6, -1.64, 8.42], [-11.52, 0.0, 9.91], [-1.48, 2.47, 9.72], [-4.28, 2.51, 9.75], [-2.85, 0.03, 9.75], [-5.77, -0.0, 9.71], [-4.34, -2.5, 9.76], [-7.22, -2.53, 9.72], [-8.68, -0.0, 9.72], [-2.88, 1.66, 11.01], [-5.75, -3.32, 11.02], [-2.88, 3.28, 12.06], [-4.28, 0.85, 12.06], [-1.48, 0.85, 12.06], [-5.76, -1.71, 12.06], [-7.16, -4.14, 12.06], [-7.24, 0.85, 12.06], [-5.76, 3.33, 12.11], [-8.64, -1.66, 12.11], [0.0, 0.0, 13.29], [-5.76, 0.0, 13.29], [-2.88, 1.66, 14.47], [-5.76, -3.33, 14.47], [-5.76, 1.71, 14.52], [-4.36, 4.14, 14.52], [-4.28, -0.85, 14.52], [-8.64, -3.28, 14.52], [-7.24, -0.85, 14.52], [-10.04, -0.85, 14.52], [-5.76, 3.33, 15.56], [-8.64, -1.66, 15.56], [0.0, 0.0, 16.83], [-1.44, 2.49, 16.83], [-4.32, 2.49, 16.83], [-2.88, 0.0, 16.83], [-5.76, 0.0, 16.83], [-7.2, 2.49, 16.83], [-7.2, -2.49, 16.83], [-8.64, 0.0, 16.83], [-2.88, 1.66, 18.1], [-5.76, -3.33, 18.1], [-2.88, 3.28, 19.14], [-4.28, 0.85, 19.14], [-1.48, 0.85, 19.14], [-5.76, -1.71, 19.14], [-7.16, -4.14, 19.14], [-7.24, 0.85, 19.14], [-5.76, 3.33, 19.19], [-8.64, -1.66, 19.19], [0.0, 0.0, 20.36], [-5.76, 0.0, 20.36], [-2.88, 1.66, 21.54], [-5.76, -3.33, 21.54], [-5.76, 1.71, 21.59], [-4.36, 4.14, 21.59], [-4.28, -0.85, 21.59], [-8.64, -3.28, 21.59], [-7.24, -0.85, 21.59], [-10.04, -0.85, 21.59], [-5.72, 3.34, 22.64], [-8.62, -1.7, 22.64], [-11.52, -0.02, 23.95], [-1.45, 2.47, 23.89], [-4.34, 2.5, 23.83], [-2.86, -0.0, 23.85], [-5.75, -0.01, 23.77], [-4.34, -2.45, 24.1], [-7.2, -2.32, 23.95], [-8.67, 0.1, 23.91], [-2.93, 1.63, 25.21], [-8.57, 1.5, 25.3], [-2.98, 3.24, 26.11], [-4.47, 0.81, 25.98], [-1.63, 0.84, 26.32], [-5.4, -2.04, 26.98], [-7.27, -3.99, 26.01], [-7.4, 0.38, 26.32], [-2.75, -1.54, 26.19], [-8.85, -1.84, 26.1], [-5.73, 0.01, 27.23], [-2.9, 2.39, 41.23], [-1.64, -0.21, 41.23], [-1.25, 1.48, 40.53], [-4.55, 2.91, 40.53], [-4.89, 0.92, 40.1], [-3.69, -1.71, 40.1], [-3.96, 3.71, 38.92], [-2.25, 1.37, 38.92], [-4.76, -1.91, 38.39], [-4.18, 1.75, 38.39], [-5.99, 2.06, 37.68], [-4.12, -0.19, 37.68], [-1.33, 0.01, 36.61], [-3.24, 2.23, 36.61], [-2.54, 3.97, 35.86], [-3.18, 0.27, 35.86], [-3.34, -1.68, 35.33], [-5.1, 0.64, 35.33], [-2.53, 1.17, 34.23], [-3.65, 3.84, 34.23], [-6.21, 0.52, 33.7], [-2.68, -0.77, 33.7], [-4.53, -0.55, 32.96], [-5.49, 2.25, 32.97], [-2.73, 2.46, 31.89], [-1.78, -0.31, 31.87], [-1.08, 1.4, 31.2], [-4.59, 2.74, 31.16], [-4.71, 0.76, 30.68], [-3.63, -1.93, 30.62], [-3.9, 3.6, 29.44], [-2.13, 1.29, 29.49], [-4.71, -2.09, 28.94], [-4.06, 1.6, 29.1], [-5.83, 1.86, 28.35], [-4.07, -0.31, 28.44], [-7.22, -0.1, 41.23], [-5.96, -2.7, 41.23], [-5.58, -1.01, 40.53], [-8.87, 0.41, 40.53], [-9.21, -1.58, 40.1], [-8.01, -4.21, 40.1], [-8.28, 1.22, 38.92], [-6.58, -1.12, 38.92], [-0.44, 0.58, 38.39], [-8.51, -0.75, 38.39], [-10.31, -0.43, 37.68], [-8.45, -2.69, 37.68], [-5.65, -2.49, 36.61], [-7.56, -0.27, 36.61], [-6.86, 1.47, 35.86], [-7.51, -2.23, 35.86], [-7.66, -4.17, 35.33], [-9.42, -1.86, 35.33], [-6.85, -1.32, 34.23], [-7.97, 1.35, 34.23], [-1.89, 3.02, 33.7], [-7.01, -3.27, 33.7], [-8.86, -3.04, 32.98], [-9.81, -0.25, 33.0], [-7.03, -0.03, 31.89], [-6.1, -2.77, 31.88], [-5.38, -1.09, 31.14], [-8.89, 0.25, 31.24], [-9.05, -1.72, 30.74], [-7.95, -4.42, 30.69], [-8.24, 1.13, 29.55], [-6.46, -1.13, 29.4], [-0.29, 0.52, 29.03], [-8.48, -0.84, 29.16], [-10.12, -0.47, 28.42], [-8.41, -2.78, 28.5]], "largest_force_eV_per_A": 0.047}, "notes_on_the_results": {"warnings": ["Ba₃MgNb₂O₉'s bare levels, and so the dipole, are those of its partly filled plane, and may be far from a real surface's. So may the line-up, where the crystals hardly bond."]}, "run_times": ["structure search with the learned potential PET-MAD and D3 (162 atoms): 423 s on 16 vCPUs (AMD EPYC).", "r²SCAN+rVV10 potentials and edges of a bulk crystal in our DFT code (15 atoms): 8 s on 16 vCPUs (AMD EPYC).", "HSE06 band edges of a bulk crystal in our DFT code (15 atoms): 10 s on 16 vCPUs (AMD EPYC).", "r²SCAN+rVV10 relaxation of a slab in our DFT code, 3 runs (72 to 162 atoms): 103 to 1,713 s each on 16 vCPUs (Intel Xeon).", "r²SCAN+rVV10 single point of a slab in our DFT code, 3 runs (72 to 162 atoms): 70 to 566 s each on 16 vCPUs (Intel Xeon)."]}